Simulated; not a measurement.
{"formula": "CuF3", "space_group": "P6_322", "property": "Bader charges", "method": {"name": "r²SCAN, with Bader's analysis of the density", "program": "our DFT code", "known_error": "In our tests on over 100 crystals, our DFT code's and VASP's mean charges of an element differed by 0.01 e in the median, and by about 0.3 e at most, in perchlorates, where our DFT code's match a calculation with all the electrons."}, "notes": ["A Bader charge is not an oxidation state: in a salt it's usually smaller, and in an alloy it also counts how the atoms share the space.", "Our own script averages the atoms' charges, and gives any maximum of the density on a bond between two like atoms of a non-metal or metalloid to those atoms.", "The remaining notes are on the crystal's structure and ground state.", "r²SCAN can choose the wrong magnetic order, or give one to a crystal that really has none."], "caution": "The crystal's structure or ground state is in some doubt; see the notes after the results.", "values": {"mean_charges_e": {"Cu": 1.78, "F": -0.59}, "mean_basin_volumes_Å3": {"Cu": 7.0, "F": 11.6}}, "structure": {"cell": {"a": 4.673, "c": 4.417}, "sites": [["Cu", "2c", "1/3", "2/3", 0.25], ["F", "6g", 0.6551, 0, 0]], "relaxed_in": "r²SCAN", "starting_structure": "a guess, made by putting other elements into another crystal's structure, and relaxing or resizing it with learned potentials"}, "ground_state": {"method": "r²SCAN", "program": "our DFT code", "energy_above_hull_meV_per_atom": 21, "magnetic_order": "antiferromagnetic"}, "notes_on_the_results": {"notes": ["The remaining notes are on the crystal's structure and ground state.", "The crystal lies 21 meV per atom above another structure of this formula, one from our own calculations in space group R-3c.", "Without a U, the gap in r²SCAN of a compound with moments on an open d shell can be several times too narrow."]}, "run_times": {"this_property": ["Our DFT code, r²SCAN single point with Bader charges (8 atoms, 576 k-points, spin-polarised): 40 s on 4 vCPUs (AMD EPYC)."]}}